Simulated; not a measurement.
{"title": "A surface atom desorbs with its end groups (the surface: bare GaN(10-10); the earlier steps: 3 × HF on one Ga; what leaves with it: F₃; the atom: Ga)", "sort": "a surface atom desorbs with its end groups", "series": [{"series": "A surface atom desorbs with its end groups (the earlier steps: 3 × HF on one cation; what leaves with it: F₃)", "what_changes": "the surface and its site", "here": "bare GaN(10-10); Ga"}, {"series": "A surface atom desorbs with its end groups (the surface: bare GaN(10-10); the earlier steps: 3 × HX on one Ga; what leaves with it: X₃; the atom: Ga)", "what_changes": "the halogen X", "here": "F"}], "method": "The structures were to be converged with r²SCAN+rVV10 on a slab, in VASP 6.6.1, after any search for them with a learned potential.", "no_result": "The step wasn't searched, since the product of the earlier step *GaF₂ + *N + HF(g) → *GaF₂–F + *N–H rearranged as it relaxed. ", "run_times": ["search for the lowest product with the learned potential PET-MAD and D3(BJ), 5 runs (98 to 102 atoms): 225 to 397 s each on 16 vCPUs (AMD EPYC).", "r²SCAN+rVV10 relaxation in VASP, with the learned potential PET-MAD choosing the steps, 3 runs (96 to 98 atoms): 533 to 744 s each on 16 vCPUs (AMD EPYC).", "r²SCAN+rVV10 single point in VASP, after a rough start in RPBE, 11 runs (96 to 102 atoms): 260 to 787 s each on 32 vCPUs (AMD EPYC, Intel Xeon).", "r²SCAN+rVV10 relaxation of a molecule in VASP, with the learned potential PET-MAD choosing the steps (2 atoms): 112 s on 8 vCPUs (AMD EPYC).", "r²SCAN+rVV10 single point of a molecule in VASP, after a rough start in RPBE (2 atoms): 94 s on 8 vCPUs (AMD EPYC).", "r²SCAN+rVV10 relaxation in VASP, with the learned potential PET-MAD choosing the steps, 8 runs (98 to 102 atoms): 314 to 2,306 s each on 32 vCPUs (AMD EPYC, Intel Xeon)."]}